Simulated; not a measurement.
{"formula": "RbNaPoCl6", "space_group": "P312", "property": "band gap", "method": {"name": "HSE06, without phonons or spin–orbit coupling, but for the values that name the coupling", "program": "dft", "known_error": "We have no test against measurement on compounds of Po or At, and in our tests on 56 of Tl, Pb or Bi, HSE06 without spin–orbit coupling missed the measured gap by 0.5 eV on average, and was usually too wide."}, "notes": ["HSE06's band edges were sought on its k-mesh, at points where the ground state's bands lie at or near their edges, and where its own levels pointed to a narrower gap. So a place that symmetry doesn't fix is usually taken from those bands, and is only rough.", "The change that spin–orbit coupling makes to the gap is from HSE06 made self-consistent with it.", "In our tests on 16 gaps under 4 eV, HSE06 with the coupling was 0.2 eV narrower than measured on average, and it can be 1 eV narrower in an ionic crystal.", "Coordinates of k are in the reciprocal axes of the conventional cell.", "The remaining notes are on the crystal's structure and ground state.", "Nearly all the compounds of Po from which the hull is built are copies of like elements' compounds, so a missing competing phase is likelier than usual."], "values": {"band_gap_eV": 4.6, "gap_type": "direct", "valence_top_at": "near k = (0.33, 0.33, 0.25)", "conduction_bottom_at": "near k = (0.33, 0.33, 0.25)", "least_direct_gap_eV": 4.6, "band_gap_with_spin_orbit_eV": 3.21, "least_direct_gap_with_spin_orbit_eV": 3.21}, "structure": {"cell": {"a": 7.021, "c": 6.884}, "sites": [["Rb", "1a", 0, 0, 0], ["Na", "1d", "1/3", "2/3", 0.5], ["Po", "1f", "2/3", "1/3", 0.5], ["Cl", "6l", 0.3792, 0.0165, 0.7203]], "relaxed_in": "r²SCAN+rVV10", "starting_structure": "a guess, made by putting other elements into another crystal's structure, with its cell estimated from like compounds, by learned potentials and a fit to DFT's volumes"}, "ground_state": {"method": "r²SCAN+rVV10", "program": "dft", "energy_above_hull_meV_per_atom": 28, "band_gap_eV": 4.05, "band_gap_with_spin_orbit_eV": 2.73, "magnetic_order": "none"}, "notes_on_the_results": {"notes": ["The valence bands are as high at A, to within 0.01 eV."]}, "run_times": {"this_property": ["HSE06 single point with band energies, 2 runs (9 atoms, 3×3×3 k-mesh): 54 s (bands at 3 k-points) and 56 s (bands at 6 k-points) on 16 vCPUs (Intel Xeon).", "HSE06+SOC single point with band energies (9 atoms, 3×3×3 k-mesh, bands at 3 k-points): 5.0 min on 16 vCPUs (Intel Xeon).", "Together these used 1.8 vCPU-hours."]}}